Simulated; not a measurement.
{"formula": "Ag3InAl2Se6", "space_group": "I-4", "property": "infrared spectrum", "method": {"name": "r²SCAN+rVV10, from the harmonic vibrations at Γ and the Born charges, with the response to a field in r²SCAN", "program": "dft", "known_error": "In our tests of r²SCAN on 200 measured infrared and Raman lines of 41 crystals, half of the frequencies were within 1.6% and nine in ten within 7%, soft ones worst, but no intensity was compared with a measurement."}, "notes": ["By symmetry, the optical modes are 13A, seen in Raman spectra alone; and 16B + 20E, seen in both Raman and infrared spectra.", "Only a few kinds of bond are examined in naming a mode's motion, so it may also stretch others.", "The lines are at their harmonic, transverse frequencies. Stability away from Γ wasn't calculated. Intensities are areas, averaged over directions and for a mole of the formula as it's written. A relative one has the largest as 100, and is null where symmetry forbids the line. Brackets give the direction of the field that is absorbed. Only the main shares of the kinetic energy are given.", "The remaining notes are on the crystal's structure and ground state.", "r²SCAN+rVV10 puts Cu's and Ag's filled d levels too high, so such a compound's gap is typically 0.6 to 1.1 eV too narrow, and can close."], "caution": "Some of these results are doubtful; see the notes after them.", "values": {"infrared_active_lines": 36, "strongest_line_cm-1": 354, "its_intensity_km_per_mol": 725, "total_intensity_km_per_mol": 2615, "highest_polar_longitudinal_frequency_cm-1": 381, "lines": [{"frequency_cm-1": 18, "symmetry": "E (⊥ c)", "relative_intensity": 0, "raman_active": true, "kinetic_energy": "Ag 66%, Se 32%"}, {"frequency_cm-1": 20, "symmetry": "E (⊥ c)", "relative_intensity": 0, "raman_active": true, "kinetic_energy": "Ag 66%, Se 31%"}, {"frequency_cm-1": 23, "symmetry": "E (⊥ c)", "relative_intensity": 0, "raman_active": true, "kinetic_energy": "Ag 62%, Se 33%"}, {"frequency_cm-1": 36, "symmetry": "E (⊥ c)", "relative_intensity": 0, "raman_active": true, "kinetic_energy": "Ag 41%, Se 36%, In 21%"}, {"frequency_cm-1": 40, "symmetry": "A", "relative_intensity": null, "raman_active": true, "kinetic_energy": "Ag 66%, Se 22%"}, {"frequency_cm-1": 41, "symmetry": "E (⊥ c)", "relative_intensity": 0, "raman_active": true, "kinetic_energy": "Ag 51%, Se 37%"}, {"frequency_cm-1": 42, "symmetry": "B (∥ c)", "relative_intensity": 0, "raman_active": true, "kinetic_energy": "Ag 75%, Se 19%"}, {"frequency_cm-1": 46, "symmetry": "A", "relative_intensity": null, "raman_active": true, "kinetic_energy": "Ag 77%, Se 17%"}, {"frequency_cm-1": 47, "symmetry": "B (∥ c)", "relative_intensity": 0, "raman_active": true, "kinetic_energy": "Ag 77%, Se 16%"}, {"frequency_cm-1": 52, "symmetry": "B (∥ c)", "relative_intensity": 0, "raman_active": true, "kinetic_energy": "Ag 65%, Se 17%, In 16%"}, {"frequency_cm-1": 55, "symmetry": "B (∥ c)", "relative_intensity": 0, "raman_active": true, "kinetic_energy": "Ag 70%, Se 20%"}, {"frequency_cm-1": 66, "symmetry": "E (⊥ c)", "relative_intensity": 0, "raman_active": true, "kinetic_energy": "Se 36%, In 30%, Ag 26%"}, {"frequency_cm-1": 71, "symmetry": "E (⊥ c)", "relative_intensity": 0, "raman_active": true, "kinetic_energy": "Se 35%, In 31%, Ag 26%"}, {"frequency_cm-1": 74, "symmetry": "A", "relative_intensity": null, "raman_active": true, "kinetic_energy": "Se 47%, In 34%"}, {"frequency_cm-1": 85, "symmetry": "B (∥ c)", "relative_intensity": 0, "raman_active": true, "kinetic_energy": "Se 70%, Al 18%"}, {"frequency_cm-1": 91, "symmetry": "E (⊥ c)", "relative_intensity": 3, "raman_active": true, "kinetic_energy": "Se 51%, Ag 30%, Al 19%"}, {"frequency_cm-1": 129, "symmetry": "E (⊥ c)", "relative_intensity": 11, "raman_active": true, "kinetic_energy": "Se 45%, Ag 39%"}, {"frequency_cm-1": 134, "symmetry": "E (⊥ c)", "relative_intensity": 1, "raman_active": true, "kinetic_energy": "Se 48%, Ag 39%"}, {"frequency_cm-1": 135, "symmetry": "A", "relative_intensity": null, "raman_active": true, "kinetic_energy": "Se 70%"}, {"frequency_cm-1": 137, "symmetry": "B (∥ c)", "relative_intensity": 6, "raman_active": true, "kinetic_energy": "Se 66%"}, {"frequency_cm-1": 146, "symmetry": "E (⊥ c)", "relative_intensity": 5, "raman_active": true, "kinetic_energy": "Se 61%, Ag 29%"}, {"frequency_cm-1": 151, "symmetry": "B (∥ c)", "relative_intensity": 10, "raman_active": true, "kinetic_energy": "Se 83%"}, {"frequency_cm-1": 152, "symmetry": "A", "relative_intensity": null, "raman_active": true, "kinetic_energy": "Se 95%"}, {"frequency_cm-1": 152, "symmetry": "A", "relative_intensity": null, "raman_active": true, "kinetic_energy": "Se 90%"}, {"frequency_cm-1": 153, "symmetry": "B (∥ c)", "relative_intensity": 4, "raman_active": true, "kinetic_energy": "Se 82%, Ag 15%"}, {"frequency_cm-1": 155, "symmetry": "E (⊥ c)", "relative_intensity": 0, "raman_active": true, "kinetic_energy": "Se 70%, Ag 29%"}, {"frequency_cm-1": 155, "symmetry": "B (∥ c)", "relative_intensity": 0, "raman_active": true, "kinetic_energy": "Se 80%, Ag 18%"}, {"frequency_cm-1": 156, "symmetry": "E (⊥ c)", "relative_intensity": 0, "raman_active": true, "kinetic_energy": "Se 68%, Ag 31%"}, {"frequency_cm-1": 157, "symmetry": "A", "relative_intensity": null, "raman_active": true, "kinetic_energy": "Se 80%, Ag 19%"}, {"frequency_cm-1": 158, "symmetry": "E (⊥ c)", "relative_intensity": 6, "raman_active": true, "kinetic_energy": "Se 69%, Ag 30%"}, {"frequency_cm-1": 161, "symmetry": "B (∥ c)", "relative_intensity": 0, "raman_active": true, "kinetic_energy": "Se 77%"}, {"frequency_cm-1": 173, "symmetry": "A", "relative_intensity": null, "raman_active": true, "kinetic_energy": "Se 100%"}, {"frequency_cm-1": 181, "symmetry": "B (∥ c)", "relative_intensity": 0, "raman_active": true, "kinetic_energy": "Se 99%"}, {"frequency_cm-1": 184, "symmetry": "A", "relative_intensity": null, "raman_active": true, "kinetic_energy": "Se 97%"}, {"frequency_cm-1": 198, "symmetry": "B (∥ c)", "relative_intensity": 0, "raman_active": true, "kinetic_energy": "Se 95%"}, {"frequency_cm-1": 199, "symmetry": "A", "relative_intensity": null, "raman_active": true, "kinetic_energy": "Se 95%"}, {"frequency_cm-1": 211, "symmetry": "A", "relative_intensity": null, "raman_active": true, "kinetic_energy": "Se 99%"}, {"frequency_cm-1": 213, "symmetry": "E (⊥ c)", "relative_intensity": 33, "raman_active": true, "kinetic_energy": "Se 63%, In 36%"}, {"frequency_cm-1": 214, "symmetry": "E (⊥ c)", "relative_intensity": 0, "raman_active": true, "kinetic_energy": "Se 62%, In 37%"}, {"frequency_cm-1": 221, "symmetry": "B (∥ c)", "relative_intensity": 14, "raman_active": true, "kinetic_energy": "Se 68%, In 31%"}, {"frequency_cm-1": 230, "symmetry": "A", "relative_intensity": null, "raman_active": true, "kinetic_energy": "Se 69%, In 31%"}, {"frequency_cm-1": 336, "symmetry": "E (⊥ c)", "relative_intensity": 26, "raman_active": true, "kinetic_energy": "Al 73%, Se 27%", "motion": "stretches Al–Se"}, {"frequency_cm-1": 340, "symmetry": "B (∥ c)", "relative_intensity": 88, "raman_active": true, "kinetic_energy": "Al 77%, Se 23%", "motion": "stretches Al–Se"}, {"frequency_cm-1": 354, "symmetry": "B (∥ c)", "relative_intensity": 0, "raman_active": true, "kinetic_energy": "Al 87%", "motion": "stretches Al–Se"}, {"frequency_cm-1": 354, "symmetry": "E (⊥ c)", "relative_intensity": 100, "raman_active": true, "kinetic_energy": "Al 82%, Se 17%", "motion": "stretches Al–Se"}, {"frequency_cm-1": 360, "symmetry": "E (⊥ c)", "relative_intensity": 39, "raman_active": true, "kinetic_energy": "Al 82%, Se 17%", "motion": "stretches Al–Se"}, {"frequency_cm-1": 362, "symmetry": "A", "relative_intensity": null, "raman_active": true, "kinetic_energy": "Al 79%, Se 20%", "motion": "stretches Al–Se"}, {"frequency_cm-1": 362, "symmetry": "B (∥ c)", "relative_intensity": 1, "raman_active": true, "kinetic_energy": "Al 78%, Se 22%", "motion": "stretches Al–Se"}, {"frequency_cm-1": 374, "symmetry": "E (⊥ c)", "relative_intensity": 10, "raman_active": true, "kinetic_energy": "Al 88%", "motion": "stretches Al–Se"}]}, "structure": {"cell": {"a": 6.024, "c": 33.53}, "sites": [["Ag", "2a", 0, 0, 0], ["Ag", "2c", 0, 0.5, 0.25], ["Ag", "4e", 0, 0, 0.3365], ["Ag", "4f", 0, 0.5, 0.5792], ["In", "4e", 0, 0, 0.166], ["Al", "2b", 0, 0, 0.5], ["Al", "2d", 0, 0.5, 0.75], ["Al", "4f", 0, 0.5, 0.0804], ["Se", "8g", 0.2134, 0.2517, 0.4601], ["Se", "8g", 0.2269, 0.2609, 0.12], ["Se", "8g", 0.2319, 0.2677, 0.7902]], "relaxed_in": "r²SCAN+rVV10", "starting_structure": "a guess, made by putting other elements into another crystal's structure, and relaxing or resizing it with learned potentials"}, "ground_state": {"method": "r²SCAN+rVV10", "program": "dft", "energy_above_hull_meV_per_atom": 1, "magnetic_order": "none"}, "notes_on_the_results": {"notes": ["The second strongest line, at 340 cm⁻¹, is 88% as strong as the strongest, so a small error could make them change places.", "The Born charges, as means over directions and each element's atoms, are 1.15 for Ag, 2.83 for In, 2.55 for Al and −1.90 for Se. A line's dipole needn't follow from the mean Born charges, since their principal values run from −2.69 to −1.29 for Se.", "The lowest vibration at Γ, at 18 cm⁻¹, is too near zero to tell whether the crystal would distort."]}, "run_times": {"this_property": ["r²SCAN+rVV10 finite-difference Γ-point phonons with their ground state (24 atoms, 49 k-points): 15 min on 16 vCPUs (AMD EPYC).", "r²SCAN DFPT permittivity and Born charges with their ground state (24 atoms, 49 k-points, 200-point k-mesh for the density and further k-points of its own for the field's response): 12 min on 16 vCPUs (AMD EPYC).", "Together these used 7.1 vCPU-hours."]}}